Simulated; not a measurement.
{"formula": "La3AsTe6", "space_group": "Cmc2_1", "property": "effective masses", "method": {"name": "r²SCAN+rVV10 without spin–orbit coupling or phonons, as the bare bands' conductivity masses, averaged over each edge's carriers at 300 K", "program": "The DFT code and BoltzTraP2 26.3.1", "known_error": "In our tests against HSE06 with spin–orbit coupling, r²SCAN's mean masses were 8% off for the electrons of 12 semiconductors and 13% off for the holes of nine, which were mostly too light."}, "notes": ["A carrier's mass is the harmonic mean over directions.", "The distance to the next band is the least at one k-point, among the states within 0.1 eV of the edge.", "Spin–orbit coupling on its heavy atoms can change the masses markedly.", "Coordinates of k are in the reciprocal axes of the conventional cell.", "The remaining notes are on the crystal's structure and ground state.", "Without spin–orbit coupling, a narrow gap in r²SCAN+rVV10 of a compound of Sb, Te, Hg or Tl can be too wide as well as too narrow."], "caution": "The crystal's structure or ground state is in some doubt; see the notes after the results.", "values": {"electron_mass_mₑ": 0.78, "electron_masses_by_direction_mₑ": {"along a": 0.57, "along b": 0.72, "along c": 1.4}, "electron_density_of_states_mass_mₑ": 1.1, "effective_density_of_conduction_states_at_300_K_per_cm3": 2.9e+19, "conduction_bottom_at": "near k = (0, 1, 0.14)", "distance_to_the_next_conduction_band_eV": 0.7, "hole_mass_mₑ": 2.7, "hole_masses_by_direction_mₑ": {"along c": 1.4, "along a": 4.1, "along b": 5.6}, "hole_density_of_states_mass_mₑ": 4.7, "effective_density_of_valence_states_at_300_K_per_cm3": 2.5e+20, "valence_top_at": "near k = (0.11, 0, 0.18)", "distance_to_the_next_valence_band_eV": 0.0}, "structure": {"cell": {"a": 12.329, "b": 15.305, "c": 7.655}, "sites": [["La", "4a", 0, 0.0986, 0], ["La", "8b", 0.1804, 0.4017, 0.1098], ["As", "4a", 0, 0.3186, 0.6358], ["Te", "4a", 0, 0.2674, 0.2751], ["Te", "4a", 0, 0.4818, 0.8456], ["Te", "8b", 0.163, 0.2427, 0.8055], ["Te", "8b", 0.1633, 0.0344, 0.3048]], "relaxed_in": "r²SCAN+rVV10", "starting_structure": "a guess, made by putting other elements into a known structure and scaling its cell"}, "ground_state": {"method": "r²SCAN+rVV10", "program": "dft", "energy_above_hull_meV_per_atom": 156, "magnetic_order": "none"}, "notes_on_the_results": {"notes": ["The remaining notes are on the crystal's structure and ground state.", "The crystal's relaxation moved far from the starting structure."]}, "run_times": {"this_property": ["r²SCAN+rVV10 single point with band energies, 7 runs (20 atoms, 36 k-points): from 16 s (bands at 2 k-points) to 4.1 min (bands at 320 k-points) on 16 vCPUs (AMD EPYC), summing to 16 min.", "BoltzTraP2, band interpolation and Boltzmann transport (20 atoms, 8 bands, 603 irreducible k-points): 8 s on 4 vCPUs (AMD EPYC).", "Together these used 4.3 vCPU-hours."]}}